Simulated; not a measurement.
{"title": "Diffusion of C through Ru, as an interstitial", "series": ["C in elemental metals, between the sites", "Light impurities in Ru, between the sites"], "method": "Plane-wave PAW DFT in VASP 6.6.1, in a neutral periodic cell of the ideal crystal, of fixed size, with no spin–orbit coupling. The supercells have no spin, though PBEsol tested the guest's main structures for a moment. The learned potentials PET-OMat-S 1.0 and PET-MAD-S 1.6 proposed structures and shaped the optimiser's steps, and give none of the values. r²SCAN relaxed them with quicker settings: a coarse 3×3×2 k-mesh, a smearing of 0.2 eV, a cutoff of 400 eV, and softer PAW datasets, some with fewer semicore shells. Those also gave the guest's force constants, by central differences with the host held still. Its final energies are single points at 500 eV, with the recommended or harder datasets, on a 6×6×5 mesh in the coarse mesh's density (Harris's energy), extrapolated from a smearing of 0.1 eV to none. For those each structure was given any symmetry that it had within 0.1 Å, and stretched to those datasets' lattice, which was relaxed at 800 eV. r²SCAN+rVV10, PBEsol and RPBE gave single points at those structures on the coarse mesh, stretched to each one's own lattice (for r²SCAN+rVV10 only to first order, by the pressure), and take r²SCAN's correction for the mesh and its force constants. Each relaxed its own gases and elements.", "search": "Between them the potentials found 4 forms and tried 71 paths. r²SCAN's runs on those that could matter numbered 6 for single points, 1 for relaxations and 3 for searches for saddles. Each new saddle that converged was followed down to its ends. Twenty random cases were searched again, harder and from another seed but with the same potentials. They gave no path that was over 0.02 eV (1%) lower. The guest may push out a host atom that stays near, but the crystal has no other defect. In a real film, grain boundaries are often much faster than the lattice.", "definitions": "A migration barrier is the highest saddle of the lowest path found on which the guest can travel without end in those directions, over its lowest form. Directions are on the conventional cell's three axes. The diffusivity is a lone interstitial's, from harmonic transition-state theory for each hop found, summed over the crystal's network of them. It counts only the guest's own vibrations, and leaves out the host's, tunnelling, recrossing, expansion, melting and changes of phase. The theory fails where a barrier is under a few kT, and an error of 0.1 eV is 0.75 decades at 400 °C. The activation energy and D₀ are those of the tangent to ln D against 1/kT. The permeability is the interstitials' steady flux times a film's thickness, with 1 bar of each named gas on one side and no guest on the other. It assumes a dilute solution, surfaces in equilibrium with the gases, and that no compound of the guest forms, so under a reactive gas it's only a coefficient, to be scaled down to the guest's real activity. A relaxation volume is the defect's swelling of the crystal at a fixed shape: the rise in the cell's pressure times its volume, over the bulk modulus for an even scaling of the perfect crystal. A free crystal's can differ much where the crystal is anisotropic or its atoms shift under pressure, and a small one even in sign. The strain energy is roughly what the even swelling would release, and hasn't been taken off.", "known_errors": "The main method was set against measurements of B, C, N or O in metals, few of which are the metals of chips: 17 activation energies were off by 11% on average (0.16 eV, at worst 0.59, and 8 too high), and their changes between hosts by 43%, with the right sign in 26 of the 27 large ones; 14 diffusivities were off by 1.3 decades on average (at worst 2.8, and 2 too high). That missed our marks for the diffusivities. Any other quantity here is unchecked. In tests, a still finer mesh moved barriers by up to 0.04 eV (3%) in eight cases, harder datasets at 600 eV by up to 0.01 eV (1%) in six, and a self-consistent density by as much in five. The fine mesh's own correction can be 0.2 eV (about 10%), so the path that the coarse one chose may not be quite the lowest. The cell's size wasn't tested. Relaxation volumes come from the coarse mesh, and were up to 12% off for five interstitials, and probably about 20% for copper's vacancy, though one doubtful test gave 50%. A hop that seemed to lie well under the highest had only one single point, which can miss its top.", "host": {"name": "Ru", "structure": "hexagonal close-packed", "space_group": "P6_3/mmc (194)", "r²SCAN lattice constants, Å": [2.708, 2.708, 4.268], "r²SCAN bulk modulus, under a uniform stretch with no relaxation, GPa": 339, "supercell": "96 sites, about 11 Å or more from their images"}, "traps": "In r²SCAN, a vacancy binds this guest by 0.95 eV. Such traps lower the effective diffusivity, but not the steady permeation by interstitials.", "values": {"migration barrier along [0 0 1], eV": {"static": {"r²SCAN": 1.46, "r²SCAN+rVV10": 1.48, "PBEsol": 1.58, "RPBE": 1.41}, "with zero-point energies": {"r²SCAN": 1.45, "r²SCAN+rVV10": 1.47, "PBEsol": 1.58, "RPBE": 1.4}}, "migration barrier in all three dimensions, eV": {"static": {"r²SCAN": 1.56, "r²SCAN+rVV10": 1.59, "PBEsol": 1.7, "RPBE": 1.51}, "with zero-point energies": {"r²SCAN": 1.54, "r²SCAN+rVV10": 1.58, "PBEsol": 1.68, "RPBE": 1.5}}, "agreement": "r²SCAN, r²SCAN+rVV10, PBEsol and RPBE put the lowest static barrier from 1.41 to 1.58 eV, a spread of 12% of r²SCAN's value.", "diffusivity in the fastest direction": {"direction, in r²SCAN at 400 °C": "along [0 0 1]", "log₁₀ D, with D in m²/s": {"100 °C": {"r²SCAN": -26.0, "r²SCAN+rVV10": -26.4, "PBEsol": -27.8, "RPBE": -25.4}, "400 °C": {"r²SCAN": -17.2, "r²SCAN+rVV10": -17.4, "PBEsol": -18.2, "RPBE": -16.8}, "800 °C": {"r²SCAN": -13.0, "r²SCAN+rVV10": -13.2, "PBEsol": -13.7, "RPBE": -12.8}}, "activation energy at 400 °C, eV": {"r²SCAN": 1.48, "r²SCAN+rVV10": 1.5, "PBEsol": 1.61, "RPBE": 1.43}, "log₁₀ D₀ at 400 °C, with D₀ in m²/s": {"r²SCAN": -6.1, "r²SCAN+rVV10": -6.1, "PBEsol": -6.1, "RPBE": -6.1}}, "diffusivity in the slowest direction": {"direction, in r²SCAN at 400 °C": "within the (0 0 1) plane", "log₁₀ D, with D in m²/s": {"100 °C": {"r²SCAN": -27.2, "r²SCAN+rVV10": -27.7, "PBEsol": -29.1, "RPBE": -26.5}, "400 °C": {"r²SCAN": -17.8, "r²SCAN+rVV10": -18.1, "PBEsol": -18.8, "RPBE": -17.4}, "800 °C": {"r²SCAN": -13.4, "r²SCAN+rVV10": -13.6, "PBEsol": -14.1, "RPBE": -13.2}}, "activation energy at 400 °C, eV": {"r²SCAN": 1.56, "r²SCAN+rVV10": 1.6, "PBEsol": 1.7, "RPBE": 1.51}, "log₁₀ D₀ at 400 °C, with D₀ in m²/s": {"r²SCAN": -6.1, "r²SCAN+rVV10": -6.1, "PBEsol": -6.1, "RPBE": -6.1}}, "log₁₀ of the permeability in the fastest direction, in atoms m⁻¹ s⁻¹": {"under CH₄ and H₂": {"100 °C": {"r²SCAN": -27.0, "r²SCAN+rVV10": -26.2, "PBEsol": -27.6, "RPBE": -25.3}, "400 °C": {"r²SCAN": -2.5, "r²SCAN+rVV10": -2.1, "PBEsol": -2.9, "RPBE": -1.6}, "800 °C": {"r²SCAN": 9.1, "r²SCAN+rVV10": 9.3, "PBEsol": 8.8, "RPBE": 9.6}}}}, "the lowest form, in r²SCAN": {"form": "The guest lies 1.89 Å from the nearest site, which is one of Ru.", "guest's nearest atoms' distances, Å": {"Ru": [2.0, 2.0, 2.0, 2.0, 2.0, 2.0]}, "guest's Bader charge, e": -0.84, "guest's Bader volume, Å³": 6.7, "quanta of the guest's vibrations, meV": [69, 80, 80], "relaxation volume, Å³": 8.0, "strain energy of the fixed cell, eV": 0.05, "atoms around the guest (x y z from it, Å)": "Ru 0.00 1.67 -1.11; Ru -1.44 -0.83 -1.11; Ru 1.44 -0.83 -1.11; Ru -1.44 0.83 1.11; Ru 1.44 0.83 1.11; Ru 0.00 -1.67 1.11; Ru -2.74 1.58 -1.09; Ru 2.74 1.58 -1.09; Ru 0.00 -3.16 -1.09; Ru 0.00 3.16 1.09; Ru 2.74 -1.58 1.09; Ru -2.74 -1.58 1.09"}, "the highest saddle for travel along [0 0 1], in r²SCAN": {"on a hop in which": "the guest moves 2.13 Å", "form": "The guest lies 1.56 Å from the nearest site, which is one of Ru.", "guest's nearest atoms' distances, Å": {"Ru": [1.84, 1.84, 1.84]}, "guest's Bader charge, e": -0.63, "guest's Bader volume, Å³": 7.2, "quanta of the guest's vibrations across the path, meV": [105, 105], "relaxation volume, Å³": 9.7, "strain energy of the fixed cell, eV": 0.08, "atoms around the guest (x y z from it, Å)": "Ru 0.00 1.84 0.00; Ru 1.59 -0.92 0.00; Ru -1.59 -0.92 0.00; Ru 1.37 0.79 2.12; Ru -1.37 0.79 2.12; Ru 0.00 -1.58 2.12; Ru 1.37 0.79 -2.12; Ru -1.37 0.79 -2.12; Ru 0.00 -1.58 -2.12; Ru 2.75 1.59 0.00; Ru -2.75 1.59 0.00; Ru 0.00 -3.17 0.00"}, "the highest saddle for travel in all three dimensions, in r²SCAN": {"on a hop in which": "the guest moves 1.64 Å", "form": "The guest lies 1.52 Å from the nearest site, which is one of Ru.", "guest's nearest atoms' distances, Å": {"Ru": [1.83, 1.85, 1.85, 2.28]}, "guest's Bader charge, e": -0.68, "guest's Bader volume, Å³": 7.2, "quanta of the guest's vibrations across the path, meV": [98, 106], "relaxation volume, Å³": 10.3, "strain energy of the fixed cell, eV": 0.09, "atoms around the guest (x y z from it, Å)": "Ru 0.63 -0.36 -1.69; Ru 0.59 1.48 0.93; Ru -0.99 -1.26 0.93; Ru 1.87 -1.08 0.74; Ru -0.76 2.02 -1.39; Ru -2.12 -0.35 -1.39; Ru -2.13 1.23 0.77; Ru 0.54 -0.31 2.92; Ru 1.93 2.03 -1.40; Ru -0.79 -2.69 -1.40"}, "path": {"about": "These hops can be repeated without end, with any steps between forms that differ by under 0.35 Å, which are taken to have no barrier and aren't listed. Energies here are r²SCAN's with the quicker settings, which can be 0.1 eV or more off, over form A, which is the lowest. A form with no energy wasn't fully relaxed in DFT, and its shape may be a learned potential's.", "forms": {"A": {"energy, eV": 0.0, "form": "The guest lies 1.89 Å from the nearest site, which is one of Ru.", "guest's nearest atoms' distances, Å": {"Ru": [2.0, 2.0, 2.0, 2.0, 2.0, 2.0]}}}, "hops": [{"from": "A", "to": "A", "in which": "the guest moves 2.13 Å", "top, eV": 1.4}]}, "run_times": ["a perfect crystal, relaxed in r²SCAN in VASP, 4 runs (2 atoms): 57 to 216 s each on 32 vCPUs (AMD EPYC, Intel Xeon).", "a perfect crystal, relaxed in PBEsol in VASP, 3 runs (2 atoms): 49 to 92 s each on 32 vCPUs (AMD EPYC).", "a perfect crystal, relaxed in RPBE in VASP, 3 runs (2 atoms): 35 to 131 s each on 32 vCPUs (AMD EPYC, Intel Xeon).", "a perfect crystal, relaxed in r²SCAN+rVV10 in VASP, 3 runs (2 atoms): 68 to 169 s each on 32 vCPUs (AMD EPYC, Intel Xeon).", "a reference gas, relaxed in r²SCAN in VASP, with its vibrations, 2 runs (2 to 5 atoms): 197 to 443 s each on 16 vCPUs (AMD EPYC).", "a reference gas, relaxed in PBEsol in VASP, with its vibrations, 2 runs (2 to 5 atoms): 195 to 223 s each on 16 vCPUs (AMD EPYC).", "a reference gas, relaxed in RPBE in VASP, with its vibrations, 2 runs (2 to 5 atoms): 90 to 269 s each on 16 vCPUs (AMD EPYC, Intel Xeon).", "a reference gas, relaxed in r²SCAN+rVV10 in VASP, with its vibrations, 2 runs (2 to 5 atoms): 550 to 2,214 s each on 16 vCPUs (AMD EPYC).", "single points in r²SCAN and r²SCAN+rVV10 in VASP, with Bader charges by critic2, and r²SCAN's levels on the fine mesh, 5 runs (96 to 97 atoms): 4,371 to 7,468 s each on 32 vCPUs (AMD EPYC, Intel Xeon).", "a PBEsol single point in VASP, on the coarse mesh, 5 runs (96 to 97 atoms): 1,315 to 2,835 s each on 16 vCPUs (AMD EPYC, Intel Xeon).", "a RPBE single point in VASP, on the coarse mesh, 5 runs (96 to 97 atoms): 2,048 to 3,279 s each on 16 vCPUs (AMD EPYC).", "a search for forms and paths with the learned potential PET-OMat-S 1.0, which only proposes structures (97 atoms): 611 s on 8 vCPUs (AMD EPYC).", "a search for forms and paths with the learned potential PET-MAD-S 1.6, which only proposes structures (97 atoms): 1,762 s on 8 vCPUs (AMD EPYC).", "the choice of the next runs, with any further paths from the learned potential PET-OMat-S 1.0, 3 runs: 2 s each on 4 vCPUs (AMD EPYC, Intel Xeon).", "a r²SCAN single point in VASP, to screen a proposed structure, 6 runs (97 atoms): 977 to 1,537 s each on 16 vCPUs (AMD EPYC, Intel Xeon).", "a r²SCAN relaxation in VASP, with the guest's force constants (97 atoms): 3,195 s on 32 vCPUs (Intel Xeon).", "a r²SCAN search for a saddle in VASP, with the guest's force constants and a descent to its ends, 3 runs (97 atoms): 4,822 to 8,722 s each on 32 vCPUs (AMD EPYC, Intel Xeon).", "PBEsol single points in VASP, with and without spin, 2 runs (97 atoms): 3,066 to 3,975 s each on 16 vCPUs (AMD EPYC)."]}